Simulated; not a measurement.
{"formula": "CaBi4Si3O13", "space_group": "P6_3", "property": "surface energy and band edges", "of": {"face": "(1 1 -2 1)", "terminations": ["CaBi (out of CaBi3O), with BiO at 0.15 Å beneath it as cut", "Bi2O (out of CaBi3O), with BiO at 0.21 Å and 3 O at 0.53 Å beneath it as cut"]}, "method": {"name": "r²SCAN on a slab", "program": "dft"}, "notes": ["The cut shares one plane's atoms unevenly between the two sides, and a face that ends in a whole plane can have very different values.", "The slab's two sides differ, so its energy and stress are their means, and any pair of numbers is in the order of the terminations.", "The slab is bare and stoichiometric. A learned potential (PET-OMat) chose its cut.", "The values leave out spin–orbit coupling.", "The remaining notes are on the crystal's structure and ground state.", "With spin–orbit coupling a gap in r²SCAN is usually too narrow, so it needn't be nearer the real one than the gap without."], "caution": "Some of these results are doubtful; see the notes after them.", "values": {"mean_surface_energy_J_per_m2": null, "ionisation_energy_eV": null, "electron_affinity_eV": null}, "structure": {"cell": {"a": 9.638, "c": 7.073}, "sites": [["Ca", "2b", "1/3", "2/3", -0.0031], ["Bi", "2b", "1/3", "2/3", 0.4762], ["Bi", "6c", 0.0167, 0.2409, 0.7284], ["Si", "6c", 0.0259, 0.6194, 0.7608], ["O", "2a", 0, 0, 0.1712], ["O", "6c", 0.0759, 0.7428, 0.9411], ["O", "6c", 0.0928, 0.7469, 0.5828], ["O", "6c", 0.1272, 0.5265, 0.7651], ["O", "6c", 0.1649, 0.5032, 0.2512]], "relaxed_in": "r²SCAN", "starting_structure": "a guess, made by putting other elements into another crystal's structure, and relaxing or resizing it with learned potentials", "slab": {"atoms": 210, "thickness_A": 19.9, "surface_cell": {"a": 11.96, "b": 11.95, "gamma": 88.6}}}, "ground_state": {"method": "r²SCAN", "program": "dft", "energy_above_hull_meV_per_atom": 9, "magnetic_order": "none"}, "notes_on_the_results": {"notes": ["As cut, the slab has an electric field inside, from a polar cut or from charge that passes between its sides, and it wasn't relaxed. Another termination of this face needn't have one. Such a field tilts a slab's levels, and makes its energy depend on its thickness. So its figures are unreliable, and none is given as a value.", "The cut breaks 7.7 Bi–O (2.26 to 2.42 Å) and 5.6 Ca–O (2.40 to 2.94 Å) bonds per nm², besides 6.3 Bi–O (2.70 to 2.89 Å) contacts, for the two new faces together.", "The remaining notes are on the crystal's structure and ground state.", "The ground state's band edges weren't searched for again with spin–orbit coupling, so its gap with that may be too wide.", "Without spin–orbit coupling, a wide gap in r²SCAN of an oxide of Bi is typically within about 10% of the measured edge of absorption."], "on_the_method": {"known_error": "None applies, since it gives no value."}}, "run_times": {"this_property": ["The learned potential PET-OMat, first guess at the structure, which DFT may not use (42 atoms): 17 s on 4 vCPUs (AMD EPYC).", "The learned potential PET-OMat, screening and relaxations of candidate slabs, 6 runs: from 2.1 min (at most 128 atoms, 1 face) to 14 min (at most 200 atoms, 6 faces) on 16 vCPUs, summing to 33 min.", "r²SCAN single point, 19 runs: from 28 s (42 atoms, 48 k-points) to 27 min (210 atoms, 25 k-points, cell with vacuum) on 16 vCPUs, summing to 98 min.", "r²SCAN single point, 4 runs (42 atoms): from 50 s (3×3×3 k-mesh) to 2.1 min (30 k-points) on 4 vCPUs (Intel Xeon), summing to 5.9 min.", "r²SCAN single point (252 atoms, 18 k-points, cell with vacuum): 15 min on 32 vCPUs (Intel Xeon).", "r²SCAN relaxation in a fixed cell, 2 runs (6 k-points, cell with vacuum): 48 s (84 atoms, 9 steps) and 4.2 min (126 atoms, 10 steps) on 16 vCPUs.", "r²SCAN single point with band energies (126 atoms, 9 k-points, bands at 17 k-points, cell with vacuum): 2.8 min on 16 vCPUs (AMD EPYC).", "r²SCAN single point with band energies, 2 runs (42 atoms, bands at 1 k-point): 29 s (12 k-points) and 49 s (3×3×3 k-mesh) on 4 vCPUs (Intel Xeon).", "HSE06 single point with band energies (42 atoms, 12 k-points, bands at 1 k-point): 43 s on 16 vCPUs (AMD EPYC).", "Together these used 46 vCPU-hours.", "These runs were for 6 cuts of its faces together."]}}